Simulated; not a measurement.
{"material": "P-4m2 InGaAs₂(100) [zincblende (110)] on P-4m2 AlInAs₂(100) [zincblende (110)]", "family": "junctions of semiconductors and insulators", "design": {"substrate": "AlInAs2", "film": "InGaAs2", "fit": 1}, "method": "One abrupt interface between two stoichiometric slabs in vacuum, at 0 K, with the film strained to the substrate. Indices are on the axes of each space group's standard setting. Each crystal was relaxed beforehand in r²SCAN+rVV10 in VASP. The learned potential PET-MAD ranked its faces and endings, and with D3 chose the arrangement, and but for magnetic metals and some other magnets set the film's thinning and inner displacements and each slab's far face, which DFT holds as they are. r²SCAN+rVV10 in our DFT code (PAW, 480 eV, dipole correction) relaxed up to 6 Å on each side of the interface, and the same atoms of each slab alone, for up to three pairs of endings. The values are those of the pair with the highest work of separation less the cost of its two cuts, which is the potential's less what the bare slabs gain in DFT. Band edges are those of the unstrained bulk crystals in HSE06, plus any spin–orbit shift from r²SCAN in VASP, lined up by the atoms' potentials in each slab's middle, and followed to the interface along any field there.", "check_against_measurements": {"summary": "The valence offsets were compared with published measurements on 103 pairs, whatever face was measured, and the conduction offsets on 40, many of them derived from measured gaps. They were 0.91 and 0.93 eV off (root mean square). Half of the valence offsets were within 0.38 eV, but 19 missed by over 1 eV, and the worst by 3.9 eV. Sorted afterwards, those with a face that is said to be made neutral by a partly filled plane, or with a warning of a field, did no better than predicting no change, and those with a gap of over 6 eV were about 1.2 eV off. The work and the dipole are unchecked. About a fifth of the library was added after this comparison: most of its magnets, ordered alloys and semimetals, every crystal of over 24 atoms, and those with Pr, Nd or a noble gas.", "properties": {"valence offset": {"bar": "missed, with a mean error in a change of 0.92 eV, against a bar of 0.35 and 1.76 for predicting no change", "least_change_taken_as_resolved": "0.95 eV"}, "conduction offset": {"bar": "missed, with a mean error in a change of 0.70 eV, against a bar of 0.35 and 1.42 for predicting no change", "least_change_taken_as_resolved": "0.95 eV"}}}, "warnings": ["Under this face, AlInAs₂'s ordered cell has planes with unlike shares of In and Al, where a random alloy's are alike. So its bare levels and the values belong to this ordering and ending, and needn't be the alloy's.", "Under this face, InGaAs₂'s ordered cell has planes with unlike shares of In and Ga, where a random alloy's are alike. So its bare levels and the values belong to this ordering and ending, and needn't be the alloy's.", "AlInAs₂ is a small ordered cell, which stands for a crystal whose mixed atoms are usually disordered. Its gap and band edges may differ from a random one's by a few tenths of an eV.", "InGaAs₂ is a small ordered cell, which stands for a crystal whose mixed atoms are usually disordered. Its gap and band edges may differ from a random one's by a few tenths of an eV.", "Nothing tests how far the two crystals would react in time, or whether this interface could be grown. Other faces, endings or oxygen contents can give very different values."], "substrate": {"formula": "AlInAs2", "space_group": "P-4m2", "lattice_lengths_A": [4.14, 4.14, 5.898], "face": "(100)", "cells_in_the_ending": 1, "outer_planes_before_relaxing": "AlAs, InAs at 2.1 Å", "on_the_relaxed_bare_face": "each element's outermost atom lies at a depth of 0.0 Å for As, 0.8 Å for Al and 2.2 Å for In", "hse06_gap_eV": 1.4, "r2scan_rvv10_gap_without_spin_orbit_coupling_eV": 1.22, "spin_orbit_coupling_included": true, "bare_ionisation_energy_eV": 5.45, "bare_electron_affinity_eV": 4.05}, "film": {"formula": "InGaAs2", "space_group": "P-4m2", "lattice_lengths_A": [4.129, 4.129, 5.929], "face": "(100)", "cells_in_the_ending": 1, "outer_planes_before_relaxing": "GaAs, InAs at 2.1 Å", "on_the_relaxed_bare_face": "each element's outermost atom lies at a depth of 0.0 Å for As, 0.8 Å for Ga and 2.2 Å for In", "note": "The lattice lengths are the unstrained crystal's, and the bare levels the strained film's.", "hse06_gap_eV": 0.56, "r2scan_rvv10_gap_without_spin_orbit_coupling_eV": 0.33, "spin_orbit_coupling_included": true, "bare_ionisation_energy_eV": 5.19, "bare_electron_affinity_eV": 4.63}, "fit": "1 cell of InGaAs₂(100) on 1 of AlInAs₂(100), with [010] along [010], in 24.4 Å² and 48 atoms; the film is strained by +0.3% and −0.5% in the plane and +0.3% along its normal", "values": {"valence_offset_eV": 0.31, "conduction_offset_eV": -0.53, "work_of_separation_J_per_m2": 1.73, "shortest_distance_across_A": 2.45, "interface_dipole_eV": 0.04, "alignment": "straddling (type I), with the lower conduction edge in InGaAs₂ and the higher valence edge in InGaAs₂"}, "standard_errors": {}, "definitions": {"valence_offset_eV": "The film's valence edge less the substrate's.", "conduction_offset_eV": "The film's conduction edge less the substrate's.", "work_of_separation_J_per_m2": "The energy to part the interface into two relaxed slabs, with the film still strained.", "shortest_distance_across_A": "The shortest distance between an atom of the substrate and one of the film.", "interface_dipole_eV": "How far joining raises the film's levels against the substrate's, from where a common vacuum level puts them."}, "search": ["the learned potential PET-MAD, with D3's dispersion, relaxed 64 placings of 4 pairs of endings, and has a work of separation of 1.71 J/m² for this one", "AlInAs₂ ends, before relaxing and in one cell of its face, in AlAs, InAs at 2.1 Å", "InGaAs₂ ends, before relaxing and in one cell of its face, in GaAs, InAs at 2.1 Å", "AlInAs₂'s indices are on its ordered cell's axes, and its (100) is the (110) face of its parent zincblende", "InGaAs₂'s indices are on its ordered cell's axes, and its (100) is the (110) face of its parent zincblende"], "other_endings": ["in the same DFT with InGaAs₂ ending in InAs, GaAs at 2.1 Å, which ranks 0.08 J/m² behind: valence offset +0.26 eV, conduction offset −0.58 eV, dipole −0.25 eV and work of separation 1.65 J/m², with a bare ionisation energy of 4.94 eV for InGaAs₂ and As–Al nearest across (its joined cell's furthest atom, of Al, moved 0.02 Å)", "in the same DFT with AlInAs₂ ending in InAs, AlAs at 2.1 Å and InGaAs₂ ending in InAs, GaAs at 2.1 Å, which ranks 0.24 J/m² behind: valence offset +0.27 eV, conduction offset −0.57 eV, dipole −0.12 eV and work of separation 1.49 J/m², with a bare ionisation energy of 5.33 eV for AlInAs₂, a bare ionisation energy of 4.94 eV for InGaAs₂ and As–In nearest across (its joined cell's furthest atom, of As, moved 0.12 Å)"], "bonding": "shortest distance across 2.45 Å (As–Al, the film's atom first); contacts within 1.17 times their covalent radii and 0.7 Å of both atoms' shortest: As–Al 4.1 per nm² at 2.45 Å, Ga–As 4.1 per nm² at 2.47 Å", "structure": {"cell_A": [[4.14, 0.0, 0.0], [0.0, 5.898, 0.0], [0.0, 0.0, 61.44]], "symbols": "In As Al As In As Al As In As Al As In As Al As In As Al As In As Al As In As Ga As In As Ga As In As Ga As In As Ga As In As Ga As In As Ga As", "substrate_atoms": 24, "positions_from_the_learned_potential_A": [[4.14, 5.46, 7.46], [2.07, 4.08, 6.81], [2.07, 2.95, 8.99], [0.0, 1.6, 9.05], [0.0, 5.88, 11.15], [2.07, 4.27, 11.11], [2.07, 2.95, 13.19], [0.0, 1.6, 13.19], [0.0, 0.0, 15.26], [2.07, 4.3, 15.26], [2.07, 2.95, 17.33], [0.0, 1.6, 17.33], [0.0, 0.0, 19.4], [2.07, 4.3, 19.4], [2.07, 2.95, 21.47], [0.0, 1.6, 21.47], [0.0, 0.0, 23.54], [2.07, 4.3, 23.54], [2.07, 2.94, 25.59], [4.13, 1.59, 25.63], [4.14, 0.01, 27.72], [2.07, 4.3, 27.64], [2.06, 2.97, 29.7], [4.13, 1.6, 29.83], [2.06, 2.54, 54.0], [4.13, 1.13, 54.63], [4.14, 0.01, 52.43], [2.07, 4.55, 52.37], [2.06, 2.94, 50.28], [4.13, 1.33, 50.31], [4.13, 0.0, 48.23], [2.06, 4.54, 48.23], [2.06, 2.95, 46.16], [4.13, 1.36, 46.16], [4.13, 0.0, 44.09], [2.06, 4.54, 44.09], [2.06, 2.95, 42.02], [4.13, 1.36, 42.02], [4.13, 0.0, 39.95], [2.06, 4.54, 39.95], [2.06, 2.95, 37.88], [4.13, 1.36, 37.88], [4.13, 5.89, 35.83], [2.06, 4.54, 35.8], [2.06, 2.97, 33.7], [4.13, 1.36, 33.78], [4.13, 0.03, 31.73], [2.06, 4.54, 31.59]], "relaxed_positions_A": [[4.14, 5.46, 7.46], [2.07, 4.08, 6.81], [2.07, 2.95, 8.99], [0.0, 1.6, 9.05], [0.0, 5.88, 11.15], [2.07, 4.27, 11.11], [2.07, 2.95, 13.19], [0.0, 1.6, 13.19], [0.0, 0.0, 15.26], [2.07, 4.3, 15.26], [2.07, 2.95, 17.33], [0.0, 1.6, 17.33], [0.0, 0.0, 19.4], [2.07, 4.3, 19.4], [2.07, 2.95, 21.47], [0.0, 1.6, 21.47], [0.0, 0.0, 23.54], [2.07, 4.3, 23.54], [2.07, 2.94, 25.59], [4.13, 1.59, 25.63], [4.14, 0.01, 27.72], [2.07, 4.3, 27.64], [2.06, 2.97, 29.7], [4.13, 1.6, 29.83], [2.06, 2.54, 54.0], [4.13, 1.13, 54.63], [4.14, 0.01, 52.43], [2.07, 4.55, 52.37], [2.06, 2.94, 50.28], [4.13, 1.33, 50.31], [4.13, 0.0, 48.23], [2.06, 4.54, 48.23], [2.06, 2.95, 46.16], [4.13, 1.36, 46.16], [4.13, 0.0, 44.09], [2.06, 4.54, 44.09], [2.06, 2.95, 42.02], [4.13, 1.36, 42.02], [4.13, 0.0, 39.95], [2.06, 4.54, 39.95], [2.06, 2.95, 37.88], [4.13, 1.36, 37.88], [4.13, 5.89, 35.83], [2.06, 4.54, 35.8], [2.06, 2.97, 33.7], [4.13, 1.36, 33.78], [4.13, 0.03, 31.73], [2.06, 4.54, 31.59]], "largest_force_eV_per_A": 0.074}, "run_times": ["structure search with the learned potential PET-MAD and D3 (48 atoms): 102 s on 16 vCPUs (Intel Xeon).", "r²SCAN+rVV10 potentials and edges of a bulk crystal in our DFT code, 2 runs (4 atoms): 4 to 6 s each on 16 vCPUs (AMD EPYC).", "HSE06 band edges of a bulk crystal in our DFT code, 2 runs (4 atoms): 7 s each on 16 vCPUs (AMD EPYC).", "r²SCAN+rVV10 relaxation of a slab in our DFT code, 7 runs (24 to 48 atoms): 29 to 62 s each on 16 vCPUs (AMD EPYC).", "r²SCAN+rVV10 single point of a slab in our DFT code, 7 runs (24 to 48 atoms): 15 to 83 s each on 16 vCPUs (AMD EPYC)."]}